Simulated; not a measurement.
{"formula": "Ag2B2SeS3", "space_group": "C2", "property": "infrared spectrum", "method": {"name": "r²SCAN, from the harmonic vibrations at Γ and the Born charges", "program": "dft", "known_error": "In our tests of r²SCAN on 200 measured infrared and Raman lines of 41 crystals, half of the frequencies were within 1.6% and nine in ten within 7%, soft ones worst, but no intensity was compared with a measurement."}, "notes": ["By symmetry, the optical modes are 10A + 11B, seen in both Raman and infrared spectra.", "Only a few kinds of bond are examined in naming a mode's motion, so it may also stretch others.", "The lines are at their harmonic, transverse frequencies. Stability away from Γ wasn't calculated. Intensities are areas, averaged over directions and for a mole of the formula as it's written. A relative one has the largest as 100. Brackets give the direction of the field that is absorbed. Only the main shares of the kinetic energy are given.", "The remaining notes are on the crystal's structure and ground state.", "r²SCAN puts Cu's and Ag's filled d levels too high, so such a compound's gap is typically 0.6 to 1.1 eV too narrow, and can close."], "caution": "Some of these results are doubtful; see the notes after them.", "values": {"infrared_active_lines": 21, "strongest_line_cm-1": 636, "its_intensity_km_per_mol": 658, "total_intensity_km_per_mol": 3087, "highest_polar_longitudinal_frequency_cm-1": 682, "lines": [{"frequency_cm-1": 38, "symmetry": "B (⊥ b)", "relative_intensity": 0, "raman_active": true, "kinetic_energy": "Ag 80%"}, {"frequency_cm-1": 47, "symmetry": "A (∥ b)", "relative_intensity": 0, "raman_active": true, "kinetic_energy": "Ag 85%"}, {"frequency_cm-1": 66, "symmetry": "A (∥ b)", "relative_intensity": 0, "raman_active": true, "kinetic_energy": "Ag 94%"}, {"frequency_cm-1": 92, "symmetry": "B (⊥ b)", "relative_intensity": 4, "raman_active": true, "kinetic_energy": "Ag 47%, S 27%, Se 17%"}, {"frequency_cm-1": 122, "symmetry": "A (∥ b)", "relative_intensity": 8, "raman_active": true, "kinetic_energy": "Ag 50%, S 27%, Se 17%"}, {"frequency_cm-1": 133, "symmetry": "B (⊥ b)", "relative_intensity": 7, "raman_active": true, "kinetic_energy": "Ag 44%, Se 37%"}, {"frequency_cm-1": 173, "symmetry": "B (⊥ b)", "relative_intensity": 0, "raman_active": true, "kinetic_energy": "Se 56%, S 23%, Ag 17%"}, {"frequency_cm-1": 209, "symmetry": "A (∥ b)", "relative_intensity": 1, "raman_active": true, "kinetic_energy": "S 67%, Se 17%, Ag 16%"}, {"frequency_cm-1": 255, "symmetry": "A (∥ b)", "relative_intensity": 0, "raman_active": true, "kinetic_energy": "S 53%, Se 40%"}, {"frequency_cm-1": 267, "symmetry": "B (⊥ b)", "relative_intensity": 0, "raman_active": true, "kinetic_energy": "S 96%"}, {"frequency_cm-1": 278, "symmetry": "B (⊥ b)", "relative_intensity": 3, "raman_active": true, "kinetic_energy": "S 63%, Se 29%"}, {"frequency_cm-1": 312, "symmetry": "B (⊥ b)", "relative_intensity": 11, "raman_active": true, "kinetic_energy": "S 73%, B 19%"}, {"frequency_cm-1": 337, "symmetry": "A (∥ b)", "relative_intensity": 0, "raman_active": true, "kinetic_energy": "S 89%"}, {"frequency_cm-1": 367, "symmetry": "A (∥ b)", "relative_intensity": 0, "raman_active": true, "kinetic_energy": "S 93%"}, {"frequency_cm-1": 390, "symmetry": "B (⊥ b)", "relative_intensity": 19, "raman_active": true, "kinetic_energy": "S 68%, B 27%"}, {"frequency_cm-1": 478, "symmetry": "B (⊥ b)", "relative_intensity": 91, "raman_active": true, "kinetic_energy": "B 58%, S 41%", "motion": "stretches B–S"}, {"frequency_cm-1": 537, "symmetry": "A (∥ b)", "relative_intensity": 5, "raman_active": true, "kinetic_energy": "B 89%", "motion": "stretches B–S"}, {"frequency_cm-1": 565, "symmetry": "B (⊥ b)", "relative_intensity": 69, "raman_active": true, "kinetic_energy": "B 76%, S 24%", "motion": "stretches B–S"}, {"frequency_cm-1": 584, "symmetry": "A (∥ b)", "relative_intensity": 54, "raman_active": true, "kinetic_energy": "B 88%", "motion": "stretches B–S"}, {"frequency_cm-1": 636, "symmetry": "A (∥ b)", "relative_intensity": 100, "raman_active": true, "kinetic_energy": "B 88%", "motion": "stretches B–S"}, {"frequency_cm-1": 656, "symmetry": "B (⊥ b)", "relative_intensity": 96, "raman_active": true, "kinetic_energy": "B 86%", "motion": "stretches B–S"}]}, "structure": {"cell": {"a": 10.075, "b": 5.472, "c": 5.699, "beta": 121.21}, "sites": [["Ag", "4c", 0.1391, 0, 0.8991], ["B", "4c", 0.1289, 0.463, 0.3893], ["Se", "2a", 0, 0.6348, 0], ["S", "2b", 0, 0.296, 0.5], ["S", "4c", 0.2593, 0.2235, 0.3529]], "relaxed_in": "r²SCAN", "starting_structure": "a guess, made by putting other elements into a known structure and scaling its cell"}, "ground_state": {"method": "r²SCAN", "program": "dft", "energy_above_hull_meV_per_atom": 83, "magnetic_order": "none"}, "notes_on_the_results": {"notes": ["The second strongest line, at 656 cm⁻¹, is 96% as strong as the strongest, so a small error could make them change places.", "The Born charges, as means over directions and each element's atoms, are 1.13 for Ag, 1.98 for B, −1.40 for Se and −1.61 for S. A line's dipole needn't follow from the mean Born charges, since their principal values run from −2.05 to −1.04 for Se and from −2.34 to −1.08 for S."]}, "run_times": {"this_property": ["r²SCAN DFPT Γ-point phonons, permittivity and Born charges with their ground state (8 atoms, 120 k-points, further k-points of its own for the field's response): 37 s on 16 vCPUs (AMD EPYC)."]}}